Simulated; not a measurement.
{"formula": "La3ZrAl8", "space_group": "R3m", "property": "plasma frequency and Fermi velocity", "method": {"name": "r²SCAN", "program": "The DFT code and BoltzTraP2 26.3.1", "known_error": "In our tests on 28 metals, its plasma frequencies missed the measured ones by 13% in the median and were mostly too high, most of all in the magnets Fe and FeSn, at 1.7 and 2.6 times the measured."}, "notes": ["BoltzTraP2 interpolated the bands from 663 irreducible k-points. The sums over the Fermi surface are at 300 K, without spin–orbit coupling. The plasma frequency is Drude's, unscreened. All electrons are taken to have one mean free path λ, which isn't calculated. Correlations that make electrons heavier are left out."], "structure": {"cell": {"a": 5.638, "c": 27.735}, "sites": [["La", "3a", 0, 0, 0], ["La", "3a", 0, 0, 0.1248], ["La", "3a", 0, 0, 0.4982], ["Zr", "3a", 0, 0, 0.6245], ["Al", "3a", 0, 0, 0.3113], ["Al", "3a", 0, 0, 0.8127], ["Al", "9b", 0.1657, 0.8343, 0.8983], ["Al", "9b", 0.168, 0.832, 0.3917]], "relaxed_in": "r²SCAN", "starting_structure": "a guess, made by putting other elements into a known structure and scaling its cell"}, "values": {"plasma_frequency_eV": 2.24, "rms_fermi_velocity_1e5_m_per_s": 2.78, "resistivity_times_mean_free_path_1e-16_ohm_m2": 29.7, "lowest_plasma_frequency_eV": 1.99, "highest_plasma_frequency_eV": 2.35, "resistivity_times_mean_free_path_along_best_axis_1e-16_ohm_m2": 26.4, "resistivity_times_mean_free_path_along_worst_axis_1e-16_ohm_m2": 39.4}, "ground_state": {"method": "r²SCAN", "program": "dft", "energy_above_hull_meV_per_atom": 67, "magnetic_order": "none"}, "notes_on_the_results": {"notes": ["The plasma frequency is 2.35 eV in the ab plane and 1.99 along c, with a root mean square of 2.24. On their own k-mesh, these sums have 0.53 states per eV and atom at the Fermi level.", "The resistivity times λ is 26.4 × 10⁻¹⁶ Ω m² in the ab plane and 39.4 along c, with a harmonic mean of 29.7."]}, "run_times": {"this_property": ["r²SCAN single point with band energies (12 atoms, 196 k-points, bands at 35 k-points): 21 s on 4 vCPUs (AMD EPYC).", "r²SCAN single point with band energies, 6 runs (12 atoms, 196 k-points): from 12 s (bands at 98 k-points) to 39 s (bands at 663 k-points) on 16 vCPUs (AMD EPYC), summing to 2.3 min.", "BoltzTraP2, band interpolation and Boltzmann transport, 4 runs (12 atoms, 7 bands): from 4 s (35 irreducible k-points) to 7 s (663 irreducible k-points) on 4 vCPUs (AMD EPYC), summing to 19 s.", "Together these used 40 vCPU-minutes."]}}